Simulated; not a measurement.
{"property": "segregation of a dopant, solute or vacancy to a planar fault", "host": "RuAl", "host_structure": "B2", "fault": "top of the slip by [0 0 1] on (1 1 0)", "guest": "Mg on a site of Al", "series": ["Guests on sites of Al at the top of the slip by [0 0 1] on (1 1 0) in B2 RuAl"], "definition": "A segregation energy is that of the cell with the guest at a site, less that with it at the reference, 9.5 Å from the fault's middle. A negative one means that the fault binds the guest. The crystal has slipped by 0.50 of the vector, where its energy is highest, so a negative one lowers the barrier to slip.", "method": "r²SCAN, with plane waves and PAW, in a fixed periodic cell of 120 sites, in which the faults lie 21 Å apart and the guest 8.4 Å from its images. The learned potential PET-MAD, which knows no charge, relaxed 15 starts, with the guest or its neighbours pushed off each site. r²SCAN relaxed every atom, from each ideal site, keeping each start's symmetry, with each atomic plane's centre held sideways. The plane waves faded out smoothly about a cutoff of 450 eV, with Gaussian smearing of 0.2 eV, and energies are taken to zero width. It was relaxed on 3×3×1 k-points, and its energy is on 9×8×3. The DFT code's search for lower electronic states ran on each final structure, on the coarser mesh, and included magnetic ones. PBEsol and RPBE repeated the main sites as single points on r²SCAN's structures, at 360 and 360 eV. The structures were scaled by 0.998 for PBEsol and 1.013 for RPBE, which brings the pure host to that functional's own volume. There is no spin–orbit coupling, and no vibration or temperature. Neighbours are listed out to 3.15 Å, or to 1.22 times the nearest one's distance if that is more.", "known_errors": "These segregation energies haven't been checked against measurements. Wider or longer cells, or denser k-meshes, moved the energies of ten substitutional solutes in nonmagnetic elemental metals by 0.005 eV (5%) on average, and at most by 0.02. Larger cells weren't tried in compounds. A search with three times the starts and no symmetry changed one of 13 cases drawn at random, none of them an interstitial, by over 0.01 eV. That was Ni in TiN, by 0.06, which can leave its site in several directions. A metal's expansion is an estimate, corrected by the finer mesh's stress and a guessed stiffness, and can differ by 0.05 Å from its relaxed structure's.", "doubts": ["Some of these results are doubtful; see the notes after them."], "segregation_energy_on_the_site_nearest_the_fault's_middle_eV": {"r2SCAN": -0.148, "PBEsol": -0.165, "RPBE": -0.151}, "agreement": "The methods agree on the sign. They span 0.017, or 11% of their mean size.", "lowest_site_near_the_fault": {"height_ang": -3.13, "segregation_energy_eV": {"r2SCAN": -0.189, "PBEsol": -0.169, "RPBE": -0.164}}, "sites": [{"height_ang": -1.22, "segregation_energy_eV": {"r2SCAN": -0.148, "PBEsol": -0.165, "RPBE": -0.151}, "r2SCAN": {"without_the_guest": {"neighbours_ang": "1 Ru at 2.441, 2 Ru at 2.470, 4 Ru at 2.602, 2 Al at 2.848, 2 Al at 2.983", "bader_charge_e": 1.98, "moment_muB": -0.01}, "neighbours_ang": "1 Ru at 2.498, 2 Ru at 2.583, 4 Ru at 2.672, 2 Al at 2.908, 2 Al at 2.971", "move_off_the_site_ang": 0.11, "bader_charge_e": 1.57, "moment_muB": -0.0, "segregation_on_the_coarser_mesh_eV": -0.179}}, {"height_ang": -3.13, "segregation_energy_eV": {"r2SCAN": -0.189, "PBEsol": -0.169, "RPBE": -0.164}, "r2SCAN": {"without_the_guest": {"neighbours_ang": "4 Ru at 2.584, 2 Ru at 2.595, 2 Ru at 2.675, 2 Al at 2.848, 2 Al at 2.983, 2 Al at 3.021", "bader_charge_e": 2.11, "moment_muB": -0.0}, "neighbours_ang": "4 Ru at 2.630, 2 Ru at 2.645, 2 Ru at 2.724, 2 Al at 2.843, 2 Al at 2.966, 2 Al at 3.009", "move_off_the_site_ang": 0.0, "bader_charge_e": 1.6, "moment_muB": -0.0, "segregation_on_the_coarser_mesh_eV": -0.214}}, {"height_ang": -5.3, "segregation_energy_eV": {"r2SCAN": -0.009}, "r2SCAN": {"without_the_guest": {"neighbours_ang": "4 Ru at 2.580, 4 Ru at 2.584, 2 Al at 2.957, 2 Al at 2.983, 2 Al at 3.021", "bader_charge_e": 2.12, "moment_muB": 0.0}, "neighbours_ang": "2 Ru at 2.623, 6 Ru at 2.631, 2 Al at 2.941, 2 Al at 2.967, 2 Al at 3.004", "move_off_the_site_ang": 0.0, "bader_charge_e": 1.6, "moment_muB": 0.0, "segregation_on_the_coarser_mesh_eV": -0.02}}, {"height_ang": -7.37, "segregation_energy_eV": {"r2SCAN": -0.002}, "r2SCAN": {"without_the_guest": {"neighbours_ang": "6 Ru at 2.585, 2 Ru at 2.592, 2 Al at 2.957, 2 Al at 2.983, 2 Al at 3.002", "bader_charge_e": 2.11, "moment_muB": 0.0}, "neighbours_ang": "4 Ru at 2.631, 4 Ru at 2.638, 2 Al at 2.942, 2 Al at 2.966, 2 Al at 2.989", "move_off_the_site_ang": 0.0, "bader_charge_e": 1.6, "moment_muB": 0.0, "segregation_on_the_coarser_mesh_eV": -0.002}}, {"height_ang": -9.51, "role": "the reference", "stands_at_eV": 0.0, "r2SCAN": {"without_the_guest": {"neighbours_ang": "8 Ru at 2.582, 2 Al at 2.969, 2 Al at 2.983, 2 Al at 3.002", "bader_charge_e": 2.12, "moment_muB": -0.0}, "neighbours_ang": "6 Ru at 2.629, 2 Ru at 2.633, 2 Al at 2.949, 2 Al at 2.966, 2 Al at 2.989", "move_off_the_site_ang": 0.0, "bader_charge_e": 1.6, "moment_muB": 0.0}}], "clean_fault_r2SCAN": {"energy_mJ_per_m2": 1130, "expansion_along_the_normal_ang": 0.31, "volume_for_each_site_ang3": 13.47}, "perfect_crystal_r2SCAN": {"space_group": "Pm-3m (221)", "unstrained_cell_to_which_the_indices_refer": {"a_ang": 2.983, "b_ang": 2.983, "c_ang": 2.983, "alpha": 90.0, "beta": 90.0, "gamma": 90.0}, "bulk_modulus_at_fixed_shape_and_sites_GPa": 220}, "structures_r2SCAN": {"about": "The atoms are those nearest the guest, in Å from it, with z along the fault's normal.", "cell_ang": [[0.0, 8.438, 0.0], [-8.95, 0.0, 0.0], [-1.492, 0.0, 21.407]], "at_a_height_of_-1.22_ang": ["Mg 0.000 0.000 0.000", "Ru 0.003 0.000 2.498", "Ru -1.495 0.000 -2.107", "Ru 1.497 0.000 -2.106", "Ru 1.548 2.169 0.192", "Ru 1.548 -2.169 0.192", "Ru -1.549 2.170 0.189", "Ru -1.549 -2.170 0.189", "Al 0.000 2.105 -2.007", "Al 0.000 -2.105 -2.007", "Al -2.967 0.000 -0.125", "Al 2.969 0.000 -0.125", "Al -1.487 2.107 2.635", "Al -1.487 -2.107 2.635", "Al 1.488 2.109 2.637", "Al 1.488 -2.109 2.637", "Ru -2.970 0.000 2.318", "Ru 2.971 0.000 2.317", "Al 2.984 2.108 -2.045", "Al 2.984 -2.108 -2.045", "Al -2.984 2.107 -2.046", "Al -2.984 -2.107 -2.046", "Al 0.002 0.000 -4.201", "Al 0.001 4.219 -0.127"], "at_the_reference": ["Mg 0.000 0.000 0.000", "Ru -1.522 0.000 2.142", "Ru 1.523 0.000 2.143", "Ru -1.520 2.146 0.024", "Ru -1.520 -2.146 0.024", "Ru 1.521 2.146 0.024", "Ru 1.521 -2.146 0.024", "Ru 1.519 0.000 -2.151", "Ru -1.519 0.000 -2.151", "Al 0.001 2.099 -2.071", "Al 0.001 -2.099 -2.071", "Al 2.965 0.000 -0.005", "Al -2.966 0.000 -0.005", "Al 0.000 2.095 2.132", "Al 0.000 -2.095 2.132", "Al -2.989 2.114 -2.089", "Al -2.989 -2.114 -2.089", "Al 2.990 2.114 -2.089", "Al 2.990 -2.114 -2.089", "Al 0.000 0.000 4.217", "Al 0.000 4.219 -0.006", "Al 0.000 0.000 -4.240", "Al 2.990 2.115 2.150", "Al 2.990 -2.115 2.150", "Al -2.990 2.115 2.150", "Al -2.990 -2.115 2.150"]}, "notes_on_the_results": {"doubts": ["r²SCAN gave the host's atoms moments of up to 0.44 μB, though it isn't a magnet, and magnetised the fault even without a guest. It tends to overstate metals' magnetism.", "This is the straight path's top. Without a guest, a path that relaxes sideways is 9% lower in r²SCAN."]}, "run_times": ["r²SCAN relaxation of the perfect crystal, in the DFT code (2 atoms): 15 s on 8 vCPUs (AMD EPYC).", "r²SCAN single points of the perfect crystal, in the DFT code (20 atoms): 61 s on 8 vCPUs (AMD EPYC).", "r²SCAN relaxations and single points along a slip, in the DFT code (20 atoms): 681 s on 16 vCPUs (AMD EPYC).", "a search of a guest's sites and forms on the learned potential PET-MAD (120 atoms): 53 s on 16 vCPUs (AMD EPYC).", "r²SCAN runs of the wide cell without a guest, in the DFT code, 2 runs (120 atoms): 213 to 501 s each on 16 vCPUs (AMD EPYC 9755, Intel Xeon).", "r²SCAN relaxation and single point of a guest at one site, in the DFT code, 5 runs (120 atoms): 1,930 to 3,843 s each on 32 vCPUs (AMD EPYC, AMD EPYC 9755, Intel Xeon).", "PBEsol search for the perfect crystal's volume, in the DFT code (2 atoms): 6 s on 8 vCPUs (AMD EPYC).", "PBEsol single points on r²SCAN's structures, in the DFT code, 3 runs (120 atoms): 26 to 29 s each on one H100.", "RPBE search for the perfect crystal's volume, in the DFT code (2 atoms): 9 s on 8 vCPUs (AMD EPYC).", "RPBE single points on r²SCAN's structures, in the DFT code, 3 runs (120 atoms): 498 to 712 s each on 32 vCPUs (AMD EPYC 9755)."]}